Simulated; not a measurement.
{"property": "segregation of a dopant, solute or vacancy to a planar fault", "host": "InAs", "host_structure": "zinc-blende", "fault": "intrinsic stacking fault on (1 1 1)", "guest": "Be on a site of In, at a charge of −1", "series": ["Guests on sites of In at the intrinsic stacking fault on (1 1 1) in zinc-blende InAs"], "definition": "A segregation energy is that of the cell with the guest at a site, less that with it at the reference, 13.7 Å from the fault's middle. A negative one means that the fault binds the guest. The cell has a uniform background of opposite charge, and no free carriers. The record is for this charge alone, which needn't be the stable one. The fault is polar: in r²SCAN an electron's potential energy steps by +0.029 eV across it, as the height rises towards the cation face. So a negative guest lies 0.029 eV higher anywhere above the fault, until free carriers screen the step. Its energies are shifted to count from the crystal on the other side, with the repeated cell's own field taken out. Every method takes r²SCAN's step, so they agree more than they otherwise would. ", "method": "r²SCAN in VASP 6.6.1, with plane waves and PAW, in a fixed periodic cell of 192 sites, in which the faults lie 28 Å apart and the guest 15.0 Å from its images. The learned potential PET-MAD, which knows no charge, relaxed 20 starts, with the guest or its neighbours pushed off each site. r²SCAN relaxed every atom, from each ideal site, shaken and without symmetry. It took the PAW files As, In and Be, and our own optimiser moved the atoms. Any Bader charges are critic2's, on VASP's grid, and any moments are within the PAW spheres. The plane waves had a cutoff of 350 eV, with Gaussian smearing of 0.01 eV, and energies are taken to zero width. The k-mesh was 2×2×1, shifted off Γ. Each final structure was run with and without spin, unless it had closed shells and a gap of over 0.4 eV, and the lower state kept. HSE06 and PBEsol repeated the main sites as single points on r²SCAN's structures, at 350 and 350 eV. The structures were scaled by 0.999 for PBEsol, which brings the pure host to that functional's own volume. HSE06 began from r²SCAN's spin, at the one k-point (¼, ¼, ¼) and with a coarser grid for the orbitals, and its energies add r²SCAN's change from those to its own mesh and grid. There is no spin–orbit coupling, and no vibration or temperature. Neighbours are listed out to 3.24 Å, or to 1.22 times the nearest one's distance if that is more. The clean fault's and the perfect crystal's values are from smaller cells, with their own meshes and cutoffs. VASP's warning BRMIX is harmless where it comes from starting a charged cell with neutral atoms' densities.", "known_errors": "No segregation energy has been checked against a measurement. Wider or longer cells moved ten guests' energies by 0.003 eV (3%) on average, and at most by 0.019. A search with about three times the starts, and harder shakes, changed one of 32 cases drawn at random by over 0.01 eV: an interstitial H, by 0.08. None of those guests had a lone pair. Any checks and tests that are quoted were made in another program, our DFT code, on like cells. On 33 cases in semiconductors, the two programs' segregation energies differed on average by 0.005 eV (2%) in r²SCAN and 0.004 (2%) in HSE06, and at most by 0.04 of 1.5 eV.", "segregation_energy_on_the_site_nearest_the_fault's_middle_eV": {"r2SCAN": 0.056, "HSE06": 0.05, "PBEsol": 0.049}, "agreement": "The methods agree on the sign. They span 0.007, or 14% of their mean size.", "lowest_site_near_the_fault": {"height_ang": 3.99, "segregation_energy_eV": {"r2SCAN": 0.031, "HSE06": 0.031, "PBEsol": 0.025}}, "sites": [{"height_ang": 0.44, "segregation_energy_eV": {"r2SCAN": 0.056, "HSE06": 0.05, "PBEsol": 0.049}, "r2SCAN": {"without_the_guest": {"stacking": "hexagonal", "neighbours_ang": "3 As at 2.656, 1 As at 2.662"}, "neighbours_ang": "3 As at 2.340, 1 As at 2.358", "move_off_the_site_ang": 0.01, "bader_charge_e": 1.5, "gap_on_a_mesh_that_misses_the_band_edges_eV": 1.18}}, {"height_ang": -3.11, "segregation_energy_eV": {"r2SCAN": 0.04, "HSE06": 0.035, "PBEsol": 0.038}, "r2SCAN": {"without_the_guest": {"stacking": "hexagonal", "neighbours_ang": "3 As at 2.656, 1 As at 2.663"}, "neighbours_ang": "3 As at 2.341, 1 As at 2.361", "move_off_the_site_ang": 0.01, "bader_charge_e": 1.5, "gap_on_a_mesh_that_misses_the_band_edges_eV": 1.2}}, {"height_ang": 3.99, "segregation_energy_eV": {"r2SCAN": 0.031, "HSE06": 0.031, "PBEsol": 0.025}, "r2SCAN": {"without_the_guest": {"stacking": "cubic", "neighbours_ang": "4 As at 2.654"}, "neighbours_ang": "3 As at 2.338, 1 As at 2.341", "move_off_the_site_ang": 0.0, "bader_charge_e": 1.5, "gap_on_a_mesh_that_misses_the_band_edges_eV": 1.18}}, {"height_ang": 11.07, "segregation_energy_eV": {"r2SCAN": 0.028}, "r2SCAN": {"without_the_guest": {"stacking": "cubic", "neighbours_ang": "4 As at 2.654"}, "neighbours_ang": "4 As at 2.341", "move_off_the_site_ang": 0.01, "bader_charge_e": 1.5, "gap_on_a_mesh_that_misses_the_band_edges_eV": 1.24}}, {"height_ang": -13.73, "role": "the reference", "stands_at_eV": 0.0, "r2SCAN": {"without_the_guest": {"stacking": "cubic", "neighbours_ang": "4 As at 2.654"}, "neighbours_ang": "4 As at 2.340", "move_off_the_site_ang": 0.01, "bader_charge_e": 1.5, "gap_on_a_mesh_that_misses_the_band_edges_eV": 1.26}}], "clean_fault_r2SCAN": {"energy_mJ_per_m2": 27.8, "expansion_along_the_normal_ang": 0.015, "volume_for_each_site_ang3": 28.82}, "perfect_crystal_r2SCAN": {"space_group": "F-43m (216)", "unstrained_cell_to_which_the_indices_refer": {"a_ang": 6.131, "b_ang": 6.131, "c_ang": 6.131, "alpha": 90.0, "beta": 90.0, "gamma": 90.0}, "bulk_modulus_at_fixed_shape_and_sites_GPa": 59, "unstrained_gap_on_its_own_denser_mesh_eV": 0.04}, "structures_r2SCAN": {"about": "The atoms are those nearest the guest, in Å from it, with z along the fault's normal.", "cell_ang": [[13.006, -7.509, 0.0], [0.0, 15.018, 0.0], [0.0, 0.0, 28.333]], "at_a_height_of_0.44_ang": ["Be 0.000 0.000 0.000", "As -1.911 -1.104 -0.776", "As 1.912 -1.103 -0.776", "As 0.001 2.209 -0.777", "As 0.001 0.001 2.358", "In -2.123 -1.226 -3.429", "In 0.001 2.454 -3.429", "In 2.125 -1.225 -3.429", "In 2.098 3.667 -0.013", "In 4.224 -0.016 -0.013", "In -2.127 -3.649 -0.014", "In 2.127 -3.650 -0.013", "In -4.224 -0.017 -0.014", "In -2.097 3.667 -0.013", "In -2.089 -1.206 3.473", "In 0.002 2.414 3.472", "In 2.091 -1.205 3.472", "As 0.000 0.001 -4.445"], "at_the_reference": ["Be 0.000 0.000 0.000", "As -0.004 -0.001 2.339", "As 1.912 1.105 -0.771", "As -0.004 -2.211 -0.771", "As -1.917 1.104 -0.769", "In 2.126 1.229 -3.417", "In -0.004 -2.459 -3.417", "In -2.134 1.230 -3.416", "In 2.087 -1.207 3.455", "In -0.004 2.413 3.454", "In -2.094 -1.208 3.455", "In 4.223 0.021 -0.016", "In 2.128 3.649 -0.016", "In 2.090 -3.672 -0.016", "In -2.098 -3.671 -0.016", "In -2.137 3.649 -0.016", "In -4.230 0.022 -0.016"]}, "run_times": ["r²SCAN relaxation of the perfect crystal, in VASP (2 atoms): 139 s on 16 vCPUs (AMD EPYC).", "r²SCAN relaxation of a fault, with single points of it and of the perfect crystal, in VASP, 2 runs (16 to 28 atoms): 176 to 426 s each on 32 vCPUs (AMD EPYC).", "a search of a guest's sites and forms on the learned potential PET-MAD (192 atoms): 115 s on 16 vCPUs (AMD EPYC).", "r²SCAN runs of the wide cell without a guest, in VASP, 2 runs (192 atoms): 1,061 to 2,440 s each on 32 vCPUs (AMD EPYC).", "r²SCAN relaxation and single point of a guest at one site, in VASP, 5 runs (192 atoms): 1,978 to 2,783 s each on 32 vCPUs (AMD EPYC).", "HSE06 single points on r²SCAN's structures, in VASP, 4 runs (192 atoms): 3,091 to 3,711 s each on 32 vCPUs (AMD EPYC).", "PBEsol search for the perfect crystal's volume, in VASP (2 atoms): 15 s on 16 vCPUs (AMD EPYC).", "PBEsol single points on r²SCAN's structures, in VASP, 4 runs (192 atoms): 370 to 395 s each on 32 vCPUs (AMD EPYC, Intel Xeon)."]}